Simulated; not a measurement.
{"formula": "KSnH", "space_group": "P2_1/m", "property": "band gap", "method": {"name": "HSE06, without phonons or spin–orbit coupling, but for the values that name the coupling", "program": "dft", "known_error": "In our tests on 27 semiconductors to which it gave under 1 eV, HSE06 missed the measured gap by 0.2 eV on average."}, "notes": ["The change that spin–orbit coupling makes to the gap is from HSE06 made self-consistent with it.", "Coordinates of k are in the reciprocal axes of the conventional cell."], "values": {"band_gap_eV": 0.89, "gap_type": "direct", "valence_top_at": "zone-boundary point k = (0, 0, 0.5)", "conduction_bottom_at": "zone-boundary point k = (0, 0, 0.5)", "least_direct_gap_eV": 0.89, "band_gap_with_spin_orbit_eV": 0.85, "least_direct_gap_with_spin_orbit_eV": 0.85}, "structure": {"cell": {"a": 5.355, "b": 4.595, "c": 7.095, "beta": 112.5}, "sites": [["K", "2e", 0.1624, 0.25, 0.2858], ["Sn", "2e", 0.4126, 0.25, 0.857], ["H", "2e", 0.0852, 0.25, 0.8759]], "relaxed_in": "r²SCAN+rVV10", "starting_structure": "a guess, made by putting other elements into another crystal's structure, and relaxing or resizing it with learned potentials"}, "ground_state": {"method": "r²SCAN+rVV10", "program": "dft", "energy_above_hull_meV_per_atom": 0, "band_gap_eV": 0.69, "band_gap_with_spin_orbit_eV": 0.65, "magnetic_order": "none"}, "run_times": {"this_property": ["HSE06 single point with band energies, 2 runs (6 atoms): 5 s (24 k-points, bands at 1 k-point) and 14 s (96 k-points, bands at 6 k-points) on 16 vCPUs (AMD EPYC).", "HSE06+SOC single point with band energies (6 atoms, 24 k-points, bands at 1 k-point): 14 s on 16 vCPUs (AMD EPYC).", "Together these used 8.8 vCPU-minutes."]}}